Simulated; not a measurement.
{"series": "Adsorption of AlCl3 on layered materials, beyond DFT", "what_changes": "the material", "about": "These values are gathered from the members' own records, and the series may have further members that aren't given here. A pair of members is compared in the methods that have both. The methods disagree on it if two put it in opposite orders, each by more than any stated margin, and it's otherwise too close to tell if one is within that margin. Signs are counted likewise. A percentage is null where the mean size is within the margin. Agreement between methods doesn't show that they're right.", "quantities": [{"quantity": "adsorption energy, in eV", "methods_and_checks": ["Plane-wave PAW DFT, with one adsorbate in a periodic slab's cell. A learned potential proposed the poses, r²SCAN+rVV10 relaxed the best, and the other functionals took its lowest structure, which they relaxed again on metals and left as it was elsewhere, so another form may be lower in them. Each value is for the lowest structure found in which the adsorbate stays whole, counted from the clean slab and the free adsorbate, and is negative for binding. A member that reacted in every start, or in effect in its lowest structure, is missing. Reactions weren't searched for and no barrier was calculated, so a member with no remark on a lower product may be only metastable too. Members can also differ in their cell, as each one's coverage shows, and unlike surfaces in their slab's thickness and in how fully they're ended. The methods beyond DFT are single points on r²SCAN+rVV10's structures. The RPA takes the whole slab and PBEsol's orbitals, and rSE adds renormalised single excitations. A CCSD(T)-corrected value is RPA+rSE's on the slab, or failing that r²SCAN+rVV10's, plus CCSD(T)'s difference from it on a capped cluster."], "members": [{"member": "a free sheet of graphene", "note": "0.8 per nm²; no bond to the surface; counted from the monomer, though its vapour can be largely dimers; in r²SCAN+rVV10 its class is unchecked against measurements; in RPA its class is unchecked against measurements", "RPA": -0.44, "r²SCAN+rVV10": -0.52, "rev-vdW-DF2": -0.49, "RPBE-D3": -0.48}, {"member": "graphite(0001)", "note": "0.8 per nm²; no bond to the surface; counted from the monomer, though its vapour can be largely dimers; in r²SCAN+rVV10 its class is unchecked against measurements; in RPA its class is unchecked against measurements", "RPA": -0.46, "r²SCAN+rVV10": -0.57, "rev-vdW-DF2": -0.52, "RPBE-D3": -0.52}, {"member": "a free monolayer of h-BN", "note": "0.7 per nm²; Al bonded to the surface's N at 2.15 Å; counted from the monomer, though its vapour can be largely dimers; in r²SCAN+rVV10 its class is unchecked against measurements; in CCSD(T) its class is unchecked against measurements", "CCSD(T)-corrected": -0.73, "RPA+rSE": -0.79, "RPA": -0.64, "r²SCAN+rVV10": -0.82, "rev-vdW-DF2": -0.71, "RPBE-D3": -0.69, "HSE06-D3": -0.87, "ωB97M-V": -0.91}, {"member": "a free monolayer of MoS₂", "note": "0.7 per nm²; Al bonded to the surface's S at 2.52 Å; counted from the monomer, though its vapour can be largely dimers; in r²SCAN+rVV10 its class is unchecked against measurements; in RPA+rSE its class is unchecked against measurements", "RPA+rSE": -0.78, "RPA": -0.59, "r²SCAN+rVV10": -0.75, "rev-vdW-DF2": -0.71, "RPBE-D3": -0.81, "HSE06-D3": -1.09, "ωB97M-V": -0.8}, {"member": "a free monolayer of WS₂", "note": "0.7 per nm²; Al bonded to the surface's S at 2.58 Å; counted from the monomer, though its vapour can be largely dimers; in r²SCAN+rVV10 its class is unchecked against measurements; in RPA+rSE its class is unchecked against measurements", "RPA+rSE": -0.73, "RPA": -0.57, "r²SCAN+rVV10": -0.72, "rev-vdW-DF2": -0.68, "RPBE-D3": -0.8, "HSE06-D3": -1.09, "ωB97M-V": -0.78}, {"member": "a free monolayer of WSe₂", "note": "0.7 per nm²; Al bonded to the surface's Se at 2.67 Å; counted from the monomer, though its vapour can be largely dimers; in r²SCAN+rVV10 its class is unchecked against measurements; in RPA+rSE its class is unchecked against measurements", "RPA+rSE": -0.75, "RPA": -0.61, "r²SCAN+rVV10": -0.76, "rev-vdW-DF2": -0.69, "RPBE-D3": -0.86, "HSE06-D3": -1.15, "ωB97M-V": -0.82}], "agreement": {"margin": 0.05, "all methods": {"on_each_member's_sign": {"agree": 6, "disagree": 0}, "on_each_pair's_order": {"agree": 8, "disagree": 3, "too_close_to_tell": 4}}, "r²SCAN+rVV10 against RPA": {"on_each_member's_sign": {"agree": 6, "disagree": 0}, "on_each_pair's_order": {"agree": 9, "disagree": 0, "too_close_to_tell": 6}, "mean_difference": -0.138, "mean_absolute_difference_as_percent_of_the_mean_size": 25.1, "mean_absolute_difference_in_changes_between_members_as_percent_of_their_mean_size": 44.2}, "rev-vdW-DF2 against RPA": {"on_each_member's_sign": {"agree": 6, "disagree": 0}, "on_each_pair's_order": {"agree": 8, "disagree": 0, "too_close_to_tell": 7}, "mean_difference": -0.0817, "mean_absolute_difference_as_percent_of_the_mean_size": 14.8, "mean_absolute_difference_in_changes_between_members_as_percent_of_their_mean_size": 34.7}, "RPBE-D3 against RPA": {"on_each_member's_sign": {"agree": 6, "disagree": 0}, "on_each_pair's_order": {"agree": 8, "disagree": 1, "too_close_to_tell": 6}, "mean_difference": -0.142, "mean_absolute_difference_as_percent_of_the_mean_size": 25.7, "mean_absolute_difference_in_changes_between_members_as_percent_of_their_mean_size": 119.0}, "RPA+rSE against RPA": {"on_each_member's_sign": {"agree": 4, "disagree": 0}, "on_each_pair's_order": {"agree": 1, "disagree": 0, "too_close_to_tell": 5}, "mean_difference": -0.16, "mean_absolute_difference_as_percent_of_the_mean_size": 26.6, "mean_absolute_difference_in_changes_between_members_as_percent_of_their_mean_size": null}, "HSE06-D3 against RPA": {"on_each_member's_sign": {"agree": 4, "disagree": 0}, "on_each_pair's_order": {"agree": 0, "disagree": 1, "too_close_to_tell": 5}, "mean_difference": -0.448, "mean_absolute_difference_as_percent_of_the_mean_size": 74.3, "mean_absolute_difference_in_changes_between_members_as_percent_of_their_mean_size": null}, "ωB97M-V against RPA": {"on_each_member's_sign": {"agree": 4, "disagree": 0}, "on_each_pair's_order": {"agree": 1, "disagree": 0, "too_close_to_tell": 5}, "mean_difference": -0.225, "mean_absolute_difference_as_percent_of_the_mean_size": 37.3, "mean_absolute_difference_in_changes_between_members_as_percent_of_their_mean_size": null}}}]}